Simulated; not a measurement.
{"formula": "SrGe2O5", "space_group": "P-1", "property": "Raman spectrum", "method": {"name": "harmonic modes at Γ, from force constants, Born charges and Raman tensors by perturbation theory in r²SCAN, with Placzek's formula for a powder's areas at 532 nm and 300 K, off resonance", "program": "The DFT code, with our own scripts for the modes, their symmetries and their areas", "known_error": "In our tests on 40 insulators, half of 110 measured Raman lines were met within 1.4%, and nine in ten within 7%; the line of largest area was the one that is measured strongest in 8 of 10 crystals (whose spectra we took from memory), and no efficiency was set against a measured one."}, "notes": ["Strongest means of largest area. Widths aren't calculated, and a narrow line may stand taller.", "Only a few kinds of bond are examined in naming a mode's motion, so it may also stretch others.", "The remaining notes are on the crystal's structure and ground state.", "The gap in r²SCAN is typically 20 to 30% too narrow, by our tests."], "caution": "Some of these results are doubtful; see the notes after them.", "structure": {"cell": {"a": 5.565, "b": 5.632, "c": 6.936, "alpha": 105.64, "beta": 101.31, "gamma": 106.67}, "sites": [["Sr", "2i", 0.3459, 0.6777, 0.2216], ["Ge", "1a", 0, 0, 0], ["Ge", "1b", 0, 0, 0.5], ["Ge", "2i", 0.3018, 0.6818, 0.7314], ["O", "2i", 0.0385, 0.9141, 0.2362], ["O", "2i", 0.0797, 0.695, 0.8798], ["O", "2i", 0.2444, 0.3592, 0.5698], ["O", "2i", 0.2899, 0.8852, 0.5803], ["O", "2i", 0.3885, 0.2244, 0.0834]], "relaxed_in": "r²SCAN", "starting_structure": "a guess, made by putting other elements into another crystal's structure, and relaxing or resizing it with learned potentials"}, "values": {"lines_allowed_by_symmetry": 21, "strongest_line_cm-1": 523, "strongest_line_percent_of_area": 21, "strongest_line_efficiency_1e-9_per_cm_per_sr": 70, "total_efficiency_1e-9_per_cm_per_sr": 330, "lines": [{"frequency_cm-1": 78, "symmetry": "Ag", "area_percent_of_strongest": 14, "kinetic_energy_and_motion": "Sr 67%, Ge 17%, O 16%"}, {"frequency_cm-1": 124, "symmetry": "Ag", "area_percent_of_strongest": 14, "kinetic_energy_and_motion": "O 48%, Sr 27%, Ge 25%"}, {"frequency_cm-1": 140, "symmetry": "Ag", "area_percent_of_strongest": 5, "kinetic_energy_and_motion": "Sr 57%, Ge 24%, O 18%"}, {"frequency_cm-1": 164, "symmetry": "Ag", "area_percent_of_strongest": 5, "kinetic_energy_and_motion": "Sr 56%, O 23%, Ge 21%"}, {"frequency_cm-1": 219, "symmetry": "Ag", "area_percent_of_strongest": 17, "kinetic_energy_and_motion": "Sr 41%, Ge 36%, O 23%"}, {"frequency_cm-1": 225, "symmetry": "Ag", "area_percent_of_strongest": 1, "kinetic_energy_and_motion": "Ge 43%, Sr 33%, O 23%"}, {"frequency_cm-1": 261, "symmetry": "Ag", "area_percent_of_strongest": 5, "kinetic_energy_and_motion": "O 82%"}, {"frequency_cm-1": 285, "symmetry": "Ag", "area_percent_of_strongest": 80, "kinetic_energy_and_motion": "O 91%"}, {"frequency_cm-1": 296, "symmetry": "Ag", "area_percent_of_strongest": 5, "kinetic_energy_and_motion": "O 58%, Ge 37%"}, {"frequency_cm-1": 345, "symmetry": "Ag", "area_percent_of_strongest": 4, "kinetic_energy_and_motion": "O 97%"}, {"frequency_cm-1": 351, "symmetry": "Ag", "area_percent_of_strongest": 30, "kinetic_energy_and_motion": "O 98%"}, {"frequency_cm-1": 400, "symmetry": "Ag", "area_percent_of_strongest": 11, "kinetic_energy_and_motion": "O 91%"}, {"frequency_cm-1": 436, "symmetry": "Ag", "area_percent_of_strongest": 3, "kinetic_energy_and_motion": "O 91%"}, {"frequency_cm-1": 454, "symmetry": "Ag", "area_percent_of_strongest": 21, "kinetic_energy_and_motion": "O 97%"}, {"frequency_cm-1": 484, "symmetry": "Ag", "area_percent_of_strongest": 10, "kinetic_energy_and_motion": "O 95%"}, {"frequency_cm-1": 523, "symmetry": "Ag", "area_percent_of_strongest": 100, "kinetic_energy_and_motion": "O 94%"}, {"frequency_cm-1": 628, "symmetry": "Ag", "area_percent_of_strongest": 15, "kinetic_energy_and_motion": "O 89%; stretches Ge–O"}, {"frequency_cm-1": 674, "symmetry": "Ag", "area_percent_of_strongest": 25, "kinetic_energy_and_motion": "O 86%; stretches Ge–O"}, {"frequency_cm-1": 712, "symmetry": "Ag", "area_percent_of_strongest": 21, "kinetic_energy_and_motion": "O 85%; stretches Ge–O"}, {"frequency_cm-1": 798, "symmetry": "Ag", "area_percent_of_strongest": 88, "kinetic_energy_and_motion": "O 100%; stretches Ge–O"}, {"frequency_cm-1": 850, "symmetry": "Ag", "area_percent_of_strongest": 10, "kinetic_energy_and_motion": "O 93%; stretches Ge–O"}], "optical_modes_by_where_symmetry_allows_them": {"Raman": "21Ag", "infrared": "24Au"}, "mean_electronic_permittivity": 3.59}, "ground_state": {"method": "r²SCAN", "program": "dft", "energy_above_hull_meV_per_atom": 10, "magnetic_order": "none"}, "notes_on_the_results": {"notes": ["The line at 798 cm⁻¹ is 88% as strong as the strongest, so a small error could make them change places.", "In the vibration at 523 cm⁻¹, with the largest move of an atom taken as 0.1 Å, the first-order changes of length include −0.01 to +0.07 Å for Ge–O (1.75 to 2.04 Å long, and changing most at 1.91) and −0.10 to 0.00 Å for Sr–O (2.45 to 2.89 Å long, and changing most at 2.45).", "For the three strongest lines, the sites with at least 15% of the kinetic energy are: O1 (44%), O2 (29%) and O4 (16%) in the Ag line at 523 cm⁻¹; O2 (32%), O3 (27%), O4 (23%) and O5 (18%) in the Ag line at 798 cm⁻¹; O5 (39%), O2 (23%) and O3 (20%) in the Ag line at 285 cm⁻¹. An element's sites are numbered in the structure's order.", "A separate calculation of its harmonic spectrum, by frozen waves, found no imaginary mode at its own wavevectors."]}, "run_times": {"this_property": ["r²SCAN DFPT Γ-point phonons, permittivity and Born charges with their ground state (16 atoms, 48 k-points, further k-points of its own for the field's response): 38 s on 16 vCPUs (AMD EPYC).", "r²SCAN DFPT Raman tensors and χ⁽²⁾ with their ground state (16 atoms, 3×3×3 k-mesh, 100-point k-mesh for the density and further k-points of its own for the field's response): 2.5 min on 16 vCPUs (AMD EPYC).", "Together these used 50 vCPU-minutes."]}}